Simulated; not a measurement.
{"formula": "K2CaAtO6", "space_group": "Fm-3m", "property": "band gap", "method": {"name": "HSE06, without phonons or spin–orbit coupling", "program": "The DFT code, with its own PAW data", "known_error": "We have no test on such magnets, and in our tests on 44 magnetic insulators of 3d metals HSE06 missed the measured gap by 0.7 eV on average."}, "notes": ["HSE06 with spin–orbit coupling isn't set up here for magnets.", "Spin–orbit coupling, which is left out, may change this gap.", "The remaining notes are on the crystal's structure and ground state.", "Nearly all the compounds of At from which the hull is built are copies of like elements' compounds, so a missing competing phase is likelier than usual.", "Spin–orbit coupling, left out unless a result names it, is strong in At. In our r²SCAN tests it raised four astatides' formation energies by 0.2 eV per At atom, lowered KAtF₄'s by as much, and narrowed the astatides' gaps by up to 0.9 eV.", "Without a U, r²SCAN can turn an insulating oxide or halide with moments into a metal.", "r²SCAN can give a metal moments that are too large, or that the real one lacks, and can choose the wrong order."], "values": {"band_gap_eV": 0.12, "gap_type": null, "least_direct_gap_eV": null, "band_gap_with_spin_orbit_eV": null, "sizes_of_the_largest_moments_within_atomic_spheres_μB": {"O": 0.27}}, "structure": {"cell": {"a": 8.538}, "sites": [["K", "8c", 0.25, 0.25, 0.25], ["Ca", "4a", 0, 0, 0], ["At", "4b", 0.5, 0.5, 0.5], ["O", "24e", 0.2684, 0, 0]], "relaxed_in": "r²SCAN", "starting_structure": "a guess, made by putting other elements into another crystal's structure, with its cell estimated from like compounds, by learned potentials and a fit to DFT's volumes"}, "ground_state": {"method": "r²SCAN", "program": "dft", "energy_above_hull_meV_per_atom": 74, "band_gap_eV": 0.0, "band_gap_with_spin_orbit_eV": 0.0, "magnetic_order": "ferromagnetic", "kind_of_order_is_decided_in_this_method": false}, "notes_on_the_results": {"notes": ["By itself the majority spin has a gap of 2.64 eV, and the minority spin one of 0.12.", "The band edges were sought over the whole zone, but the least direct gap wasn't.", "HSE06's state is the lowest that the DFT code found in a search among other orbitals, spin states and valences, in the ground state's cell and magnetic order.", "It lies 10 meV per atom below the state that HSE06 reaches without a search, which has no gap.", "Atoms of O whose moments are alike in size in r²SCAN, at about 0.16 μB, have from 0.02 to 0.27 μB in it.", "Its electrons have less symmetry than the structure, which wasn't relaxed in that state.", "A distortion would probably widen the gap.", "The search can miss a lower state, and doesn't try orders of the charges or orbitals that need a larger cell.", "The gap is from a k-mesh of 125 points, and changes by under 1% on one of 343."]}, "run_times": {"this_property": ["HSE06 single point (10 atoms, 5×5×5 k-mesh, spin-polarised): 4.3 min on 16 vCPUs (Intel Xeon).", "HSE06 search for a lower state of the electrons (10 atoms, 5×5×5 k-mesh, spin-polarised): 50 min on 16 vCPUs (Intel Xeon).", "HSE06 single point with a search for the band edges (10 atoms, 5×5×5 k-mesh, spin-polarised): 40 s on 16 vCPUs (Intel Xeon).", "HSE06 single point with a search for the band edges, on a denser k-mesh (10 atoms, 7×7×7 k-mesh, spin-polarised): 2.1 min on 16 vCPUs (Intel Xeon).", "Together these used 15 vCPU-hours."]}}